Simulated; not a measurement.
{"series": "Ordered monolayers: R–OH → RO* + ½ H₂; bare Ag(111); 3.47 molecules per nm²", "what_changes": "the tail", "about": "These values are gathered from the members' own records, and the series may have further members that aren't given here. A pair of members is compared in the methods that have both. The methods disagree on it if two put it in opposite orders, each by more than any stated margin, and it's otherwise too close to tell if one is within that margin. Signs are counted likewise. A percentage is null where the mean size is within the margin. Agreement between methods doesn't show that they're right.", "quantities": [{"quantity": "the energy of the equation, per molecule, in eV", "methods_and_checks": ["Plane-wave PAW DFT in VASP 6.6.1, at 0 K with no vibrations. rev-vdW-DF2 relaxed the structures, and r²SCAN+rVV10, optB88-vdW and BEEF-vdW are single points on those. These calculations missed our marks against measured monolayers, as their changes of work function are off by 69 to 87%, mostly too negative, and their energies are unchecked. A second, harder search of 55 random layers found a packing over 0.1 eV lower for 3 of them, by up to 0.3 eV (16%). It moved their changes of work function, which depend strongly on the packing, by about 0.14 eV (12%) on average, and by up to 1.6 eV."], "members": [{"member": "R = phenyl", "rev-vdW-DF2": -0.12, "r²SCAN+rVV10": -0.36, "optB88-vdW": -0.3, "BEEF-vdW": 0.3}, {"member": "R = 1H,1H,2H,2H-perfluorodecyl", "rev-vdW-DF2": -0.37, "r²SCAN+rVV10": -0.75, "optB88-vdW": -0.95, "BEEF-vdW": -0.34}], "agreement": {"margin": 0.1, "all methods": {"on_each_member's_sign": {"agree": 1, "disagree": 1}, "on_each_pair's_order": {"agree": 1, "disagree": 0}}, "r²SCAN+rVV10 against rev-vdW-DF2": {"on_each_member's_sign": {"agree": 2, "disagree": 0}, "on_each_pair's_order": {"agree": 1, "disagree": 0}, "mean_difference": -0.31, "mean_absolute_difference_as_percent_of_the_mean_size": 126.5, "mean_absolute_difference_in_changes_between_members_as_percent_of_their_mean_size": 56.0}, "optB88-vdW against rev-vdW-DF2": {"on_each_member's_sign": {"agree": 2, "disagree": 0}, "on_each_pair's_order": {"agree": 1, "disagree": 0}, "mean_difference": -0.38, "mean_absolute_difference_as_percent_of_the_mean_size": 155.1, "mean_absolute_difference_in_changes_between_members_as_percent_of_their_mean_size": 160.0}, "BEEF-vdW against rev-vdW-DF2": {"on_each_member's_sign": {"agree": 1, "disagree": 1}, "on_each_pair's_order": {"agree": 1, "disagree": 0}, "mean_difference": 0.225, "mean_absolute_difference_as_percent_of_the_mean_size": 91.8, "mean_absolute_difference_in_changes_between_members_as_percent_of_their_mean_size": 156.0}}}, {"quantity": "the change of work function, in eV", "methods_and_checks": ["Plane-wave PAW DFT in VASP 6.6.1, at 0 K with no vibrations. rev-vdW-DF2 relaxed the structures, and r²SCAN+rVV10, optB88-vdW and BEEF-vdW are single points on those. These calculations missed our marks against measured monolayers, as their changes of work function are off by 69 to 87%, mostly too negative, and their energies are unchecked. A second, harder search of 55 random layers found a packing over 0.1 eV lower for 3 of them, by up to 0.3 eV (16%). It moved their changes of work function, which depend strongly on the packing, by about 0.14 eV (12%) on average, and by up to 1.6 eV."], "members": [{"member": "R = phenyl", "rev-vdW-DF2": -0.06, "r²SCAN+rVV10": 0.03, "optB88-vdW": -0.02, "BEEF-vdW": 0.15}, {"member": "R = 1H,1H,2H,2H-perfluorodecyl", "rev-vdW-DF2": 1.25, "r²SCAN+rVV10": 1.34, "optB88-vdW": 1.29, "BEEF-vdW": 1.45}], "agreement": {"margin": 0.3, "all methods": {"on_each_member's_sign": {"agree": 1, "disagree": 0, "too_close_to_tell": 1}, "on_each_pair's_order": {"agree": 1, "disagree": 0}}, "r²SCAN+rVV10 against rev-vdW-DF2": {"on_each_member's_sign": {"agree": 1, "disagree": 0, "too_close_to_tell": 1}, "on_each_pair's_order": {"agree": 1, "disagree": 0}, "mean_difference": 0.09, "mean_absolute_difference_as_percent_of_the_mean_size": 13.7, "mean_absolute_difference_in_changes_between_members_as_percent_of_their_mean_size": 0.0}, "optB88-vdW against rev-vdW-DF2": {"on_each_member's_sign": {"agree": 1, "disagree": 0, "too_close_to_tell": 1}, "on_each_pair's_order": {"agree": 1, "disagree": 0}, "mean_difference": 0.04, "mean_absolute_difference_as_percent_of_the_mean_size": 6.1, "mean_absolute_difference_in_changes_between_members_as_percent_of_their_mean_size": 0.0}, "BEEF-vdW against rev-vdW-DF2": {"on_each_member's_sign": {"agree": 1, "disagree": 0, "too_close_to_tell": 1}, "on_each_pair's_order": {"agree": 1, "disagree": 0}, "mean_difference": 0.205, "mean_absolute_difference_as_percent_of_the_mean_size": 31.3, "mean_absolute_difference_in_changes_between_members_as_percent_of_their_mean_size": 0.8}}}]}